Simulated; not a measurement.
{"formula": "Al2GeO4", "space_group": "Ama2", "property": "phonon spectrum", "method": {"name": "harmonic phonons by finite displacements in r²SCAN", "program": "The DFT code for the forces and phonopy 4.13 for the interpolation, with our own scripts for the force constants and sums", "known_error": "In our tests of r²SCAN on insulators without moments, the highest optical frequency at Γ, without any longitudinal shift, was typically 1.3% from the measured one (91 crystals) and the entropy at 298 K 1.2% (62), with nine in ten within about 6 and 4%, but one soft polar mode was 30% too low."}, "notes": ["The force constants are from frozen waves at 6 distinct wavevectors, on a superlattice that is at least 9 Å across.", "The LO–TO splitting is from Born charges and ε∞ found by perturbation theory with r²SCAN.", "The optical frequencies at Γ are without the shift of the longitudinal modes.", "On a superlattice under 10 Å across the displacements may be off by 5% or more, since it has few of the long waves on which they rest.", "The sums over the modes are given whether or not the crystal survives to each temperature, and leave out anharmonicity and thermal expansion.", "An instability between the calculated wavevectors could be missed, as could a weak one to a uniform strain.", "The Debye temperature is that of a Debye spectrum with the same mean frequency, and can lie far from the usual one, which rests on the sound waves.", "The dispersion's lines are in the reciprocal axes of the conventional cell, and run from Γ up to the wave that doubles the primitive cell. A point with * is interpolated, which is least sure for the lowest branches, and can make a real mode imaginary. At ζ = 0 the longitudinal modes have their shift for that direction. On a superlattice under 10 Å across, a low mode with * can be off by half or more, as one was in our test of HfVGe.", "Wavevectors q are in the reciprocal axes of the conventional cell. After ≡ comes the shortest equivalent one.", "The remaining notes are on the crystal's structure and ground state.", "The gap in r²SCAN is typically 20 to 30% too narrow, by our tests."], "structure": {"cell": {"a": 8.102, "b": 9.571, "c": 4.963}, "sites": [["Al", "8c", 0.0522, 0.1677, 0], ["Ge", "4b", 0.25, 0.0825, 0.4914], ["O", "4a", 0, 0, 0.0708], ["O", "4b", 0.25, 0.1882, 0.1622], ["O", "8c", 0.0763, 0.2042, 0.6511]], "relaxed_in": "r²SCAN", "starting_structure": "a guess, made by putting other elements into another crystal's structure, and relaxing or resizing it with learned potentials"}, "values": {"has_imaginary_modes": false, "highest_frequency_cm-1": 1088, "optical_frequencies_at_gamma_cm-1": [65, 124, 137, 145, 161, 174, 177, 208, 217, 230, 271, 289, 301, 325, 330, 331, 349, 373, 387, 433, 442, 451, 499, 515, 544, 577, 579, 606, 640, 654, 695, 724, 741, 747, 770, 786, 795, 1012, 1022], "highest_longitudinal_frequency_at_gamma_cm-1": 1088, "frequencies_at_zone_boundary_cm-1": {"q = (1/2, 0, 0)": [47, 47, 84, 84, 127, 127, 151, 151, 172, 172, 197, 197, 267, 267, 298, 298, 323, 323, 362, 362, 379, 379, 439, 439, 467, 467, 554, 554, 563, 563, 647, 647, 685, 685, 738, 738, 771, 771, 820, 820, 1020, 1020], "q = (0, 0, 1) ≡ (0, 1, 0)": [48, 76, 128, 129, 138, 151, 157, 167, 169, 201, 205, 248, 248, 250, 270, 278, 318, 318, 320, 323, 378, 403, 448, 452, 462, 490, 546, 547, 558, 573, 606, 611, 614, 693, 729, 738, 771, 775, 787, 856, 1036, 1069], "q = (1/2, 0, 1) ≡ (1/2, 1, 0)": [78, 78, 93, 93, 153, 153, 155, 155, 197, 197, 241, 241, 253, 253, 266, 266, 292, 292, 334, 334, 400, 400, 429, 429, 491, 491, 552, 552, 565, 565, 599, 599, 660, 660, 734, 734, 772, 772, 817, 817, 1053, 1053], "q = (0, 1/2, 1/2)": [91, 102, 114, 124, 125, 136, 156, 161, 171, 174, 201, 215, 243, 255, 279, 292, 301, 322, 343, 358, 359, 389, 422, 428, 462, 486, 523, 538, 553, 588, 608, 643, 700, 721, 725, 731, 778, 794, 809, 812, 1021, 1036], "q = (1/2, 1/2, 1/2)": [95, 109, 121, 124, 129, 139, 147, 154, 168, 176, 223, 225, 234, 252, 260, 271, 310, 331, 336, 359, 388, 406, 407, 440, 446, 450, 536, 537, 575, 581, 606, 647, 694, 720, 725, 726, 787, 788, 810, 813, 1028, 1029]}, "dispersion_cm-1": {"(ζ, 0, 0)": {"ζ = 0": [0, 0, 0, 65, 124, 137, 145, 161, 174, 208, 215, 217, 230, 271, 289, 303, 325, 330, 331, 368, 373, 387, 433, 442, 468, 499, 515, 544, 577, 579, 640, 654, 672, 695, 731, 741, 770, 786, 795, 833, 1018, 1022], "ζ = 1/4*": [27, 43, 51, 79, 117, 137, 141, 160, 173, 196, 205, 206, 244, 274, 292, 303, 322, 326, 344, 368, 375, 385, 434, 442, 464, 483, 533, 550, 573, 573, 642, 652, 676, 692, 733, 741, 770, 777, 807, 829, 1019, 1022], "ζ = 1/2": [47, 47, 84, 84, 127, 127, 151, 151, 172, 172, 197, 197, 267, 267, 298, 298, 323, 323, 362, 362, 379, 379, 439, 439, 467, 467, 554, 554, 563, 563, 647, 647, 685, 685, 738, 738, 771, 771, 820, 820, 1020, 1020]}, "(0, ζ, 0)": {"ζ = 0": [0, 0, 0, 65, 129, 137, 145, 161, 174, 177, 208, 217, 232, 271, 289, 301, 325, 331, 333, 349, 375, 387, 441, 442, 451, 515, 539, 544, 578, 579, 606, 640, 654, 701, 724, 741, 747, 770, 795, 836, 1012, 1088], "ζ = 1/2*": [37, 45, 88, 110, 125, 144, 156, 166, 170, 195, 203, 224, 240, 258, 274, 300, 315, 331, 338, 341, 356, 399, 448, 451, 451, 514, 515, 550, 574, 601, 603, 606, 633, 700, 728, 737, 767, 771, 788, 843, 1025, 1079], "ζ = 1": [48, 76, 128, 129, 138, 151, 157, 167, 169, 201, 205, 248, 248, 250, 270, 278, 318, 318, 320, 323, 378, 403, 448, 452, 462, 490, 546, 547, 558, 573, 606, 611, 614, 693, 729, 738, 771, 775, 787, 856, 1036, 1069]}, "(0, 0, ζ)": {"ζ = 0": [0, 0, 0, 65, 124, 145, 145, 161, 174, 177, 217, 223, 230, 271, 289, 301, 330, 331, 341, 349, 373, 388, 433, 451, 456, 499, 515, 577, 578, 603, 606, 640, 694, 695, 724, 741, 747, 786, 795, 850, 1012, 1022], "ζ = 1/2*": [95, 111, 121, 127, 134, 137, 164, 164, 167, 168, 187, 210, 215, 258, 283, 297, 299, 318, 355, 364, 382, 385, 399, 435, 465, 477, 527, 538, 551, 587, 600, 645, 696, 721, 725, 746, 780, 788, 806, 818, 1021, 1033], "ζ = 1": [48, 76, 128, 129, 138, 151, 157, 167, 169, 201, 205, 248, 248, 250, 270, 278, 318, 318, 320, 323, 378, 403, 448, 452, 462, 490, 546, 547, 558, 573, 606, 611, 614, 693, 729, 738, 771, 775, 787, 856, 1036, 1069]}}, "density_of_states": {"bin_width_cm-1": 100, "percent_of_modes": [5, 20, 13, 14, 10, 10, 7, 12, 4, 0, 5]}, "mean_frequency_cm-1": 435, "mean_frequency_by_element_cm-1": {"Al": 476, "Ge": 184, "O": 477}, "debye_temperature_of_the_mean_frequency_K": 834, "widest_gap_cm-1": 156, "branch_groups": [{"branches": 40, "range_cm-1": [0, 856], "kinetic_energy_percent": {"O": 56, "Al": 29, "Ge": 15}}, {"branches": 2, "range_cm-1": [1012, 1088], "kinetic_energy_percent": {"O": 78, "Al": 22}}], "zero_point_energy_meV_per_atom": 80.9, "vibrational_free_energy_meV_per_atom": {"50 K": 81, "100 K": 79, "200 K": 72, "298 K": 58, "600 K": -18, "1000 K": -173}, "vibrational_entropy_J_per_K_mol_atoms": {"50 K": 1.0, "100 K": 4.0, "200 K": 10.7, "298 K": 16.8, "600 K": 30.8, "1000 K": 42.7}, "isochoric_heat_capacity_J_per_K_mol_atoms": {"50 K": 2.4, "100 K": 6.6, "200 K": 13.1, "298 K": 17.2, "600 K": 22.3, "1000 K": 23.9}, "isochoric_specific_heat_at_298_K_J_per_g_K": 0.633, "mean_on_site_force_constant_N_per_m": {"Al": 449, "Ge": 203, "O": 281}, "rms_displacement_along_one_axis_at_298_K_Å": {"Al": 0.079, "Ge": 0.085, "O": 0.097}, "rms_displacement_along_one_axis_at_0_K_Å": {"Al": 0.045, "Ge": 0.041, "O": 0.059}, "rms_displacement_by_axis_at_298_K_Å": {"Al": {"a": 0.077, "b": 0.086, "c": 0.072}, "Ge": {"a": 0.086, "b": 0.087, "c": 0.083}, "O": {"a": 0.098, "b": 0.103, "c": 0.09}}}, "ground_state": {"method": "r²SCAN", "program": "dft", "energy_above_hull_meV_per_atom": 139, "magnetic_order": "none"}, "notes_on_the_results": {"notes": ["The zone's boundary is listed only where a wave doubles the cell. The softest mode there has 38% of its kinetic energy on Ge, 35% on O and 27% on Al, and moves the atoms mostly along b. O moves furthest."]}, "run_times": {"this_property": ["r²SCAN single point, 25 runs (14 atoms, 64 k-points): 14 to 35 s each on 4 vCPUs (AMD EPYC), summing to 8.1 min.", "r²SCAN single point, 78 runs (28 atoms, 32 k-points): 6 to 18 s each on 16 vCPUs (AMD EPYC), summing to 14 min.", "r²SCAN DFPT permittivity and Born charges with their ground state (14 atoms, 48 k-points, further k-points of its own for the field's response): 10 s on 16 vCPUs (AMD EPYC).", "phonopy, phonon spectrum and thermal properties from given force constants (14 atoms): 5 s on 4 vCPUs (AMD EPYC).", "phonopy, phonon density of states from given force constants (14 atoms): 3 s on 4 vCPUs (AMD EPYC).", "phonopy, phonon dispersion from given force constants (14 atoms): 3 s on 4 vCPUs (AMD EPYC).", "Together these used 4.2 vCPU-hours."]}}